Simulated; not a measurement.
{"series": "Ideal strengths of B2 CuBe", "what_changes": "the load", "about": "These values are gathered from the members' own records, and the series may have further members that aren't given here. A pair of members is compared in the methods that have both. The methods disagree on it if two put it in opposite orders, each by more than any stated margin, and it's otherwise too close to tell if one is within that margin. Signs are counted likewise. A percentage is null where the mean size is within the margin. Agreement between methods doesn't show that they're right.", "quantities": [{"quantity": "the peak stress, in GPa", "methods_and_checks": [{"for": ["tension along [1 0 0]", "tension along [1 1 0]", "tension along [1 1 1]"], "about": "The ideal strength is the first peak of the true stress against the engineering strain, along a path that keeps the cell's periodicity and the symmetry that the load leaves. It is an upper bound for a crystal with no defects, and real ones usually fail far below it. Each functional followed its own path in VASP 6.6.1 (a patched build). On the cases calculated so far, the main method missed its check against published measurements, most of them taken from abstracts or at second hand: the limit in tension should be at least the strength of the best whiskers, nanowires and sheets, and was 2.4 times that at the median of 31 axes. But it was over 10% below in 5, mostly fcc metals along [1 1 0], whose measurements are themselves doubtful. Over all, the order was right in 84% of the pairs whose measurements differ by over 30%."}, {"for": ["shear on (1 1 0) along [0 0 1]", "shear on (1 1 0) along [1 -1 1]", "shear on (1 1 2) along [-1 -1 1]"], "about": "The ideal strength is the first peak of the true stress against the engineering strain, along a path that keeps the cell's periodicity and the symmetry that the load leaves. It is an upper bound for a crystal with no defects, and real ones usually fail far below it. Each functional followed its own path in VASP 6.6.1 (a patched build). On the cases calculated so far, the main method missed its check against published measurements, most of them taken from abstracts or at second hand: a crystal's lowest limit in shear differed from the stress at an indenter's first pop-in by 38% (1.9 GPa) at the median of 22 crystals, and was the higher in 12, and the order was right in 83% of the pairs whose measurements differ by over 30%."}], "members": [{"member": "tension along [1 0 0]", "note": "In r²SCAN the path becomes unstable at about 10.3% strain and 5.01 GPa, which is 14% of its highest stress, by a soft phonon at q = (0.5, 0, 0.5). Beyond that the crystal would leave this path. It may fail there, or turn into a less symmetric form that carries more, which wasn't followed. If held to the path, it is stable again at a strain of 22.5%. In r²SCAN there is no peak. The stress hadn't clearly fallen at a strain of 70.0%, where the path was ended. Its highest was 36.2 GPa. In PBEsol there is no peak. The stress hadn't clearly fallen at a strain of 70.0%, where the path was ended. Its highest was 36.1 GPa. In RPBE there is no peak. The stress hadn't clearly fallen at a strain of 70.0%, where the path was ended. Its highest was 30.6 GPa. In r²SCAN the structure changes abruptly, or the stress dips, just past 15.0% strain and 6.35 GPa, so its highest stress may be another form's."}, {"member": "tension along [1 1 0]", "note": "In r²SCAN the path becomes unstable at about 6.3% strain and 13.3 GPa, which is 42% of its highest stress, by a soft phonon at q = (0.5, 0.5, 0). Beyond that the crystal would leave this path. It may fail there, or turn into a less symmetric form that carries more, which wasn't followed.", "r2SCAN": 31.6, "PBEsol": 30.8, "RPBE": 25.7}, {"member": "tension along [1 1 1]", "note": "In r²SCAN the path becomes unstable at about 11.2% strain and 22.5 GPa, which is 79% of its highest stress, by a soft phonon at q = (0, 0.5, 0.5). Beyond that the crystal would leave this path. It may fail there, or turn into a less symmetric form that carries more, which wasn't followed.", "r2SCAN": 28.3, "PBEsol": 27.4, "RPBE": 23.3}, {"member": "shear on (1 1 0) along [0 0 1]", "note": "In r²SCAN the path becomes unstable at about 13.1% strain and 14.8 GPa, which is 80% of its highest stress, by a soft phonon at q = (0.5, 0.5, 0). Beyond that the crystal would leave this path. It may fail there, or turn into a less symmetric form that carries more, which wasn't followed.", "r2SCAN": 18.5, "PBEsol": 18.0, "RPBE": 15.5}, {"member": "shear on (1 1 0) along [1 -1 1]", "note": "In r²SCAN the structure changes abruptly, or the stress dips, just past 19.2% strain and 5.17 GPa, so its highest stress may be another form's.", "r2SCAN": 5.49, "PBEsol": 5.69, "RPBE": 5.06}, {"member": "shear on (1 1 2) along [-1 -1 1]", "note": "In r²SCAN the structure changes abruptly, or the stress dips, just past 21.0% strain and 4.36 GPa, so its highest stress may be another form's. In RPBE the structure changes abruptly, or the stress dips, just past 21.0% strain and 3.86 GPa, so its highest stress may be another form's.", "r2SCAN": 4.63, "PBEsol": 4.77, "RPBE": 4.2}], "agreement": {"margin": 0.2, "all methods": {"on_each_member's_sign": {"agree": 5, "disagree": 0}, "on_each_pair's_order": {"agree": 10, "disagree": 0}}, "PBEsol against r2SCAN": {"on_each_member's_sign": {"agree": 5, "disagree": 0}, "on_each_pair's_order": {"agree": 10, "disagree": 0}, "mean_difference": -0.372, "mean_absolute_difference_as_percent_of_the_mean_size": 2.9, "mean_absolute_difference_in_changes_between_members_as_percent_of_their_mean_size": 4.1}, "RPBE against r2SCAN": {"on_each_member's_sign": {"agree": 5, "disagree": 0}, "on_each_pair's_order": {"agree": 10, "disagree": 0}, "mean_difference": -2.95, "mean_absolute_difference_as_percent_of_the_mean_size": 16.7, "mean_absolute_difference_in_changes_between_members_as_percent_of_their_mean_size": 20.2}}}, {"quantity": "the strain at the peak, in per cent", "methods_and_checks": [{"for": ["tension along [1 0 0]", "tension along [1 1 0]", "tension along [1 1 1]"], "about": "The ideal strength is the first peak of the true stress against the engineering strain, along a path that keeps the cell's periodicity and the symmetry that the load leaves. It is an upper bound for a crystal with no defects, and real ones usually fail far below it. Each functional followed its own path in VASP 6.6.1 (a patched build). On the cases calculated so far, the main method missed its check against published measurements, most of them taken from abstracts or at second hand: the limit in tension should be at least the strength of the best whiskers, nanowires and sheets, and was 2.4 times that at the median of 31 axes. But it was over 10% below in 5, mostly fcc metals along [1 1 0], whose measurements are themselves doubtful. Over all, the order was right in 84% of the pairs whose measurements differ by over 30%."}, {"for": ["shear on (1 1 0) along [0 0 1]", "shear on (1 1 0) along [1 -1 1]", "shear on (1 1 2) along [-1 -1 1]"], "about": "The ideal strength is the first peak of the true stress against the engineering strain, along a path that keeps the cell's periodicity and the symmetry that the load leaves. It is an upper bound for a crystal with no defects, and real ones usually fail far below it. Each functional followed its own path in VASP 6.6.1 (a patched build). On the cases calculated so far, the main method missed its check against published measurements, most of them taken from abstracts or at second hand: a crystal's lowest limit in shear differed from the stress at an indenter's first pop-in by 38% (1.9 GPa) at the median of 22 crystals, and was the higher in 12, and the order was right in 83% of the pairs whose measurements differ by over 30%."}], "members": [{"member": "tension along [1 0 0]", "note": "In r²SCAN the path becomes unstable at about 10.3% strain and 5.01 GPa, which is 14% of its highest stress, by a soft phonon at q = (0.5, 0, 0.5). Beyond that the crystal would leave this path. It may fail there, or turn into a less symmetric form that carries more, which wasn't followed. If held to the path, it is stable again at a strain of 22.5%. In r²SCAN there is no peak. The stress hadn't clearly fallen at a strain of 70.0%, where the path was ended. Its highest was 36.2 GPa. In PBEsol there is no peak. The stress hadn't clearly fallen at a strain of 70.0%, where the path was ended. Its highest was 36.1 GPa. In RPBE there is no peak. The stress hadn't clearly fallen at a strain of 70.0%, where the path was ended. Its highest was 30.6 GPa. In r²SCAN the structure changes abruptly, or the stress dips, just past 15.0% strain and 6.35 GPa, so its highest stress may be another form's."}, {"member": "tension along [1 1 0]", "note": "In r²SCAN the path becomes unstable at about 6.3% strain and 13.3 GPa, which is 42% of its highest stress, by a soft phonon at q = (0.5, 0.5, 0). Beyond that the crystal would leave this path. It may fail there, or turn into a less symmetric form that carries more, which wasn't followed.", "r2SCAN": 22.5, "PBEsol": 22.5, "RPBE": 20.0}, {"member": "tension along [1 1 1]", "note": "In r²SCAN the path becomes unstable at about 11.2% strain and 22.5 GPa, which is 79% of its highest stress, by a soft phonon at q = (0, 0.5, 0.5). Beyond that the crystal would leave this path. It may fail there, or turn into a less symmetric form that carries more, which wasn't followed.", "r2SCAN": 25.0, "PBEsol": 25.0, "RPBE": 25.0}, {"member": "shear on (1 1 0) along [0 0 1]", "note": "In r²SCAN the path becomes unstable at about 13.1% strain and 14.8 GPa, which is 80% of its highest stress, by a soft phonon at q = (0.5, 0.5, 0). Beyond that the crystal would leave this path. It may fail there, or turn into a less symmetric form that carries more, which wasn't followed.", "r2SCAN": 24.5, "PBEsol": 24.5, "RPBE": 24.5}, {"member": "shear on (1 1 0) along [1 -1 1]", "note": "In r²SCAN the structure changes abruptly, or the stress dips, just past 19.2% strain and 5.17 GPa, so its highest stress may be another form's.", "r2SCAN": 26.2, "PBEsol": 27.0, "RPBE": 26.2}, {"member": "shear on (1 1 2) along [-1 -1 1]", "note": "In r²SCAN the structure changes abruptly, or the stress dips, just past 21.0% strain and 4.36 GPa, so its highest stress may be another form's. In RPBE the structure changes abruptly, or the stress dips, just past 21.0% strain and 3.86 GPa, so its highest stress may be another form's.", "r2SCAN": 29.2, "PBEsol": 29.8, "RPBE": 28.0}], "agreement": {"margin": 2.0, "all methods": {"on_each_member's_sign": {"agree": 5, "disagree": 0}, "on_each_pair's_order": {"agree": 5, "disagree": 0, "too_close_to_tell": 5}}, "PBEsol against r2SCAN": {"on_each_member's_sign": {"agree": 5, "disagree": 0}, "on_each_pair's_order": {"agree": 6, "disagree": 0, "too_close_to_tell": 4}, "mean_difference": 0.28, "mean_absolute_difference_as_percent_of_the_mean_size": 1.1, "mean_absolute_difference_in_changes_between_members_as_percent_of_their_mean_size": 14.6}, "RPBE against r2SCAN": {"on_each_member's_sign": {"agree": 5, "disagree": 0}, "on_each_pair's_order": {"agree": 5, "disagree": 0, "too_close_to_tell": 5}, "mean_difference": -0.74, "mean_absolute_difference_as_percent_of_the_mean_size": 2.9, "mean_absolute_difference_in_changes_between_members_as_percent_of_their_mean_size": 41.1}}}]}